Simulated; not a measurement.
{"formula": "FrS3", "space_group": "P-1", "property": "relaxed structure and formation energy", "method": {"name": "r²SCAN+rVV10", "program": "dft", "known_error": "On compounds with a large volume per atom in our tests, it missed measured formation enthalpies by 0.06 eV per atom and volumes by 1.7% on average."}, "notes": ["The values with spin–orbit coupling rest on a further run, with no atom moved. All the others leave it out.", "The hull is built from a list of measured and predicted phases of these elements, in the same method. Most of those were relaxed by a learned potential and then loosely by DFT, which in a few left the potential's cell as it was.", "A label such as Fr1 counts that element's sites, in the structure's order.", "Nearly all the compounds of Fr from which the hull is built are copies of like elements' compounds, so a missing competing phase is likelier than usual.", "Francium has no stable isotope, so this crystal is radioactive.", "The gap in r²SCAN+rVV10 is typically 20 to 30% too narrow, by our tests."], "structure": {"cell": {"a": 4.658, "b": 9.211, "c": 11.81, "alpha": 85.35, "beta": 84.91, "gamma": 89.64}, "sites": [["Fr", "2i", 0.049, 0.3262, 0.4029], ["Fr", "2i", 0.0974, 0.6947, 0.1124], ["S", "2i", 0.2086, 0.0117, 0.7093], ["S", "2i", 0.3597, 0.2084, 0.1341], ["S", "2i", 0.3628, 0.9688, 0.8701], ["S", "2i", 0.4206, 0.6116, 0.8332], ["S", "2i", 0.4727, 0.3484, 0.6474], ["S", "2i", 0.5001, 0.1373, 0.604]], "relaxed_in": "r²SCAN+rVV10", "before_relaxation": {"source": "a guess, made by putting other elements into another crystal's structure, with its cell estimated from like compounds, by learned potentials and a fit to DFT's volumes", "space_group": "P-1", "cell": {"a": 4.807, "b": 9.523, "c": 11.765, "alpha": 84.87, "beta": 84.4, "gamma": 89.75}, "sites": [["Fr", "2i", 0.0239, 0.3298, 0.4033], ["Fr", "2i", 0.1177, 0.696, 0.1131], ["S", "2i", 0.2009, 0.0161, 0.7122], ["S", "2i", 0.3562, 0.2078, 0.139], ["S", "2i", 0.368, 0.9643, 0.8715], ["S", "2i", 0.4323, 0.6132, 0.8302], ["S", "2i", 0.4527, 0.3534, 0.6481], ["S", "2i", 0.4763, 0.1475, 0.603]]}}, "values": {"formation_energy_eV_per_atom": -0.654, "energy_above_hull_meV_per_atom": 0, "band_gap_eV": 1.74, "gap_is_direct": false, "least_direct_gap_eV": 1.99, "density_g_per_cm3": 4.21, "volume_Å3_per_atom": 31.44, "magnetic_order": "none", "formation_energy_with_spin_orbit_eV_per_atom": -0.655, "band_gap_with_spin_orbit_eV": 1.74, "least_direct_gap_with_spin_orbit_eV": 1.99, "dimensions_of_bonding": 3, "is_polar": false, "nearest_neighbours_Å": {"S–S": 2.03, "Fr–S": 3.57}, "neighbours": {"Fr1": "10 S at 3.57 to 3.89 Å [1 more S at 4.56 Å]", "Fr2": "11 S at 3.61 to 4.03 Å [1 more S at 4.37 Å]", "S1 and S6": "2 S at 2.05 to 2.10 Å (109 to 110° apart) and 2 Fr at 3.64 to 3.76 Å", "S2 and S3": "2 S at 2.03 to 2.10 Å (109 to 110° apart) and 3 Fr at 3.62 to 4.03 Å", "S4": "1 S at 2.03 Å and 5 Fr at 3.57 to 3.70 Å", "S5": "1 S at 2.05 Å and 6 Fr at 3.61 to 3.89 Å"}, "lowest_mixture_of_other_formulas": [{"formula": "Fr2S5", "space_group": "P2_12_12_1", "share_of_atoms": 0.875, "formation_energy_eV_per_atom": -0.735, "structure_is_by_analogy": true}, {"formula": "S", "share_of_atoms": 0.125}], "energy_above_that_mixture_meV_per_atom": -10}, "notes_on_the_results": {"notes": ["DFT reaches this structure both by itself and after a learned potential has taken the relaxation's first steps. No distortion of lower symmetry was looked for, except any that an order of spins or orbitals brings, so the crystal may be unstable against one.", "The formation energy is relative to bcc Fr (a calculated form, as the solid has never been made) and orthorhombic S₈.", "Another structure of this formula, one built by analogy with a form of KS₃, in space group P2_1/c, lies 6 meV per atom above the crystal.", "The relaxed crystal is itself among the listed phases, one built by analogy with a form of CsS₃.", "No moments survive from a start with parallel spins.", "The band gap is indirect, from a point near k = (0.44, −0.39, 0.22) to the zone-boundary point k = (0, 0.5, 0). The least direct gap lies at a point near k = (0.04, −0.07, 0.01). Here k is in the reciprocal axes of the conventional cell."]}, "run_times": {"relaxation_and_ground_state": ["The learned potential PET-MAD, first guess at the structure, which DFT may not use (16 atoms): 10 s on 4 vCPUs (AMD EPYC).", "r²SCAN+rVV10 single point, 3 runs (16 atoms): from 37 s (84 k-points) to 44 s (20 k-points, spin-polarised) on 16 vCPUs (Intel Xeon), summing to 2.0 min.", "r²SCAN+rVV10 single point (16 atoms, 16 k-points): 68 s on 4 vCPUs (Intel Xeon).", "r²SCAN+rVV10 relaxation, 2 runs (16 atoms): 1.8 min (12 k-points, 7 steps) and 3.7 min (20 k-points, 12 steps) on 16 vCPUs (Intel Xeon).", "r²SCAN+rVV10 single point with band energies, 3 runs (16 atoms, 20 k-points): from 24 s (bands at 37 k-points) to 41 s (bands at 98 k-points) on 16 vCPUs (Intel Xeon), summing to 92 s.", "r²SCAN+rVV10+SOC single point with band energies (16 atoms, 16 k-points, bands at 16 k-points): 2.5 min on 16 vCPUs (Intel Xeon).", "Together these used 3.2 vCPU-hours."]}}